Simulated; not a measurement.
{"series": "Wet etching by OH⁻, with no further water molecules: Si(OH)₃ bound to SiH₃ through a bridge", "what_changes": "the bridge", "about": "These values are gathered from the members' own records, and the series may have further members that aren't given here. A pair of members is compared in the methods that have both. The methods disagree on it if two put it in opposite orders, each by more than any stated margin, and it's otherwise too close to tell if one is within that margin. Signs are counted likewise. A percentage is null where the mean size is within the margin. Agreement between methods doesn't show that they're right.", "quantities": [{"quantity": "the free-energy barrier at 25 °C, in kJ/mol, as the largest rise from the separate reactants, their complex or an intermediate", "methods_and_checks": ["Each cluster is a free molecule, whose name gives the bond that breaks after a dash, or as atoms 1 and 2 of its SMILES, and one step's rate isn't a film's etch rate. The functionals' values are def2-TZVPD single points by PySCF 2.15.1, in SMD water unless another continuum is named, on B3LYP-D4's structures, which a learned potential proposed, and with B3LYP-D4's vibrations. Any CCSD(T) is Psi4 1.11's DLPNO, with MP2's correction to the basis limit and ωB97M-V's solvation. The separate reactants are the cluster alone, and the etchant with its waters, each at 1 mol/L but for water, which is pure. Every method's barrier is along the path whose top is the lowest found by ωB97M-V, though it may start from a minimum beside that path, and every method's highest free energy is on that same path, which needn't be the lowest by the other methods. These calculations missed their check against measurements. ωB97M-V's barriers are 13 kJ/mol (17%) off on average for molecules in water, and order 49 of 53 clearly different pairs rightly, but its differences are about as far off as the measured ones are large. Against films' etch rates it's 27 kJ/mol (30%) off for Si, Ge and their compounds, and 44 (54%) too low for metals' oxides. It orders only 24 of 35 clear pairs of films rightly, and wrongly makes nitride faster than silica in dilute HF, and Ge slower than Si in H₂O₂.", "The continuum alone hydrates a small ion too weakly, so with few waters the separate reactants lie too high, by tens of kJ/mol where there are none, and the levels above them are too low. The barrier can still be much higher, with so little water to carry a proton or hydrate the group that leaves.", "Water's own path also runs in such a bath, so a barrier above water's doesn't mean that this etchant slows the step."], "members": [{"member": "Si(OH)₃–OSiH₃", "note": "Associative.", "ωB97M-V": 52.8, "PBE0-D3(BJ)": 58.7, "r²SCAN-D4": 55.7, "LC-ωPBE-D3(BJ)": 57.8, "CCSD(T)": 56.8, "ωB97M-V in C-PCM": 48.6}, {"member": "Si(OH)₃–NHSiH₃", "note": "Associative.", "ωB97M-V": 70.1, "PBE0-D3(BJ)": 71.5, "r²SCAN-D4": 69.0, "LC-ωPBE-D3(BJ)": 78.4, "CCSD(T)": 71.1, "ωB97M-V in C-PCM": 59.2}, {"member": "Si(OH)₃–CH₂SiH₃", "note": "Associative.", "ωB97M-V": 82.8, "PBE0-D3(BJ)": 86.0, "r²SCAN-D4": 81.6, "LC-ωPBE-D3(BJ)": 95.2, "CCSD(T)": 85.1, "ωB97M-V in C-PCM": 69.7}], "agreement": {"margin": 4.0, "all methods": {"on_each_member's_sign": {"agree": 3, "disagree": 0}, "on_each_pair's_order": {"agree": 3, "disagree": 0}}, "PBE0-D3(BJ) against ωB97M-V": {"on_each_member's_sign": {"agree": 3, "disagree": 0}, "on_each_pair's_order": {"agree": 3, "disagree": 0}, "mean_difference": 3.5, "mean_absolute_difference_as_percent_of_the_mean_size": 5.1, "mean_absolute_difference_in_changes_between_members_as_percent_of_their_mean_size": 15.0}, "r²SCAN-D4 against ωB97M-V": {"on_each_member's_sign": {"agree": 3, "disagree": 0}, "on_each_pair's_order": {"agree": 3, "disagree": 0}, "mean_difference": 0.2, "mean_absolute_difference_as_percent_of_the_mean_size": 2.5, "mean_absolute_difference_in_changes_between_members_as_percent_of_their_mean_size": 13.7}, "LC-ωPBE-D3(BJ) against ωB97M-V": {"on_each_member's_sign": {"agree": 3, "disagree": 0}, "on_each_pair's_order": {"agree": 3, "disagree": 0}, "mean_difference": 8.57, "mean_absolute_difference_as_percent_of_the_mean_size": 12.5, "mean_absolute_difference_in_changes_between_members_as_percent_of_their_mean_size": 24.7}, "CCSD(T) against ωB97M-V": {"on_each_member's_sign": {"agree": 3, "disagree": 0}, "on_each_pair's_order": {"agree": 3, "disagree": 0}, "mean_difference": 2.43, "mean_absolute_difference_as_percent_of_the_mean_size": 3.5, "mean_absolute_difference_in_changes_between_members_as_percent_of_their_mean_size": 10.0}, "ωB97M-V in C-PCM against ωB97M-V": {"on_each_member's_sign": {"agree": 3, "disagree": 0}, "on_each_pair's_order": {"agree": 3, "disagree": 0}, "mean_difference": -9.4, "mean_absolute_difference_as_percent_of_the_mean_size": 13.7, "mean_absolute_difference_in_changes_between_members_as_percent_of_their_mean_size": 29.7}}}, {"quantity": "the path's highest free energy above the separate reactants at 25 °C, in kJ/mol", "methods_and_checks": ["Each cluster is a free molecule, whose name gives the bond that breaks after a dash, or as atoms 1 and 2 of its SMILES, and one step's rate isn't a film's etch rate. The functionals' values are def2-TZVPD single points by PySCF 2.15.1, in SMD water unless another continuum is named, on B3LYP-D4's structures, which a learned potential proposed, and with B3LYP-D4's vibrations. Any CCSD(T) is Psi4 1.11's DLPNO, with MP2's correction to the basis limit and ωB97M-V's solvation. The separate reactants are the cluster alone, and the etchant with its waters, each at 1 mol/L but for water, which is pure. Every method's barrier is along the path whose top is the lowest found by ωB97M-V, though it may start from a minimum beside that path, and every method's highest free energy is on that same path, which needn't be the lowest by the other methods. These calculations missed their check against measurements. ωB97M-V's barriers are 13 kJ/mol (17%) off on average for molecules in water, and order 49 of 53 clearly different pairs rightly, but its differences are about as far off as the measured ones are large. Against films' etch rates it's 27 kJ/mol (30%) off for Si, Ge and their compounds, and 44 (54%) too low for metals' oxides. It orders only 24 of 35 clear pairs of films rightly, and wrongly makes nitride faster than silica in dilute HF, and Ge slower than Si in H₂O₂.", "The continuum alone hydrates a small ion too weakly, so with few waters the separate reactants lie too high, by tens of kJ/mol where there are none, and the levels above them are too low. The barrier can still be much higher, with so little water to carry a proton or hydrate the group that leaves.", "Water's own path also runs in such a bath, so a barrier above water's doesn't mean that this etchant slows the step."], "members": [{"member": "Si(OH)₃–OSiH₃", "ωB97M-V": 0.4, "PBE0-D3(BJ)": 2.6, "r²SCAN-D4": -4.0, "LC-ωPBE-D3(BJ)": 7.1, "CCSD(T)": 4.1, "ωB97M-V in C-PCM": -22.9}, {"member": "Si(OH)₃–NHSiH₃", "ωB97M-V": 19.3, "PBE0-D3(BJ)": 16.8, "r²SCAN-D4": 10.1, "LC-ωPBE-D3(BJ)": 29.7, "CCSD(T)": 18.8, "ωB97M-V in C-PCM": -10.9}, {"member": "Si(OH)₃–CH₂SiH₃", "ωB97M-V": 36.3, "PBE0-D3(BJ)": 35.4, "r²SCAN-D4": 27.3, "LC-ωPBE-D3(BJ)": 50.8, "CCSD(T)": 37.2, "ωB97M-V in C-PCM": 5.0}], "agreement": {"margin": 4.0, "all methods": {"on_each_member's_sign": {"agree": 1, "disagree": 2}, "on_each_pair's_order": {"agree": 3, "disagree": 0}}, "PBE0-D3(BJ) against ωB97M-V": {"on_each_member's_sign": {"agree": 2, "disagree": 0, "too_close_to_tell": 1}, "on_each_pair's_order": {"agree": 3, "disagree": 0}, "mean_difference": -0.4, "mean_absolute_difference_as_percent_of_the_mean_size": 10.0, "mean_absolute_difference_in_changes_between_members_as_percent_of_their_mean_size": 13.1}, "r²SCAN-D4 against ωB97M-V": {"on_each_member's_sign": {"agree": 2, "disagree": 0, "too_close_to_tell": 1}, "on_each_pair's_order": {"agree": 3, "disagree": 0}, "mean_difference": -7.53, "mean_absolute_difference_as_percent_of_the_mean_size": 40.4, "mean_absolute_difference_in_changes_between_members_as_percent_of_their_mean_size": 13.4}, "LC-ωPBE-D3(BJ) against ωB97M-V": {"on_each_member's_sign": {"agree": 2, "disagree": 0, "too_close_to_tell": 1}, "on_each_pair's_order": {"agree": 3, "disagree": 0}, "mean_difference": 10.5, "mean_absolute_difference_as_percent_of_the_mean_size": 56.4, "mean_absolute_difference_in_changes_between_members_as_percent_of_their_mean_size": 21.7}, "CCSD(T) against ωB97M-V": {"on_each_member's_sign": {"agree": 2, "disagree": 0, "too_close_to_tell": 1}, "on_each_pair's_order": {"agree": 3, "disagree": 0}, "mean_difference": 1.37, "mean_absolute_difference_as_percent_of_the_mean_size": 9.1, "mean_absolute_difference_in_changes_between_members_as_percent_of_their_mean_size": 11.7}, "ωB97M-V in C-PCM against ωB97M-V": {"on_each_member's_sign": {"agree": 1, "disagree": 1, "too_close_to_tell": 1}, "on_each_pair's_order": {"agree": 3, "disagree": 0}, "mean_difference": -28.3, "mean_absolute_difference_as_percent_of_the_mean_size": 151.4, "mean_absolute_difference_in_changes_between_members_as_percent_of_their_mean_size": 22.3}}}]}